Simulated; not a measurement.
{"formula": "LaCm2N3", "space_group": "C2/m", "property": "plasma frequency and Fermi velocity", "method": {"name": "r²SCAN", "program": "The DFT code and BoltzTraP2 26.3.1", "known_error": "In our tests on 28 metals, its plasma frequencies missed the measured ones by 13% in the median and were mostly too high, most of all in the magnets Fe and FeSn, at 1.7 and 2.6 times the measured."}, "notes": ["BoltzTraP2 interpolated the bands from 848 irreducible k-points. The sums over the Fermi surface are at 300 K, without spin–orbit coupling. The plasma frequency is Drude's, unscreened. All electrons are taken to have one mean free path λ, which isn't calculated. Correlations that make electrons heavier are left out.", "In reality an actinide's 5f bands are much changed by spin–orbit coupling and by correlation, which are left out, so these figures are only a rough guide wherever those bands reach the Fermi level.", "These are the figures of the magnetic order that is given, and can change much with that order.", "The remaining notes are on the crystal's structure and ground state.", "Nearly all the compounds of Cm from which the hull is built are copies of like elements' compounds, so a missing competing phase is likelier than usual.", "r²SCAN can choose the wrong magnetic order in a metal."], "caution": "Some of these results are doubtful; see the notes after them.", "values": {"plasma_frequency_eV": 1.28, "rms_fermi_velocity_1e5_m_per_s": 3.97, "resistivity_times_mean_free_path_1e-16_ohm_m2": 125, "lowest_plasma_frequency_eV": 1.26, "highest_plasma_frequency_eV": 1.32, "resistivity_times_mean_free_path_along_best_axis_1e-16_ohm_m2": 120, "resistivity_times_mean_free_path_along_worst_axis_1e-16_ohm_m2": 129, "spin_polarisation_of_current_percent": 97}, "structure": {"cell": {"a": 6.275, "b": 10.87, "c": 6.28, "beta": 109.44}, "sites": [["La", "4g", 0, 0.333, 0], ["Cm", "2a", 0, 0, 0], ["Cm", "2d", 0, 0.5, 0.5], ["Cm", "4h", 0, 0.1648, 0.5], ["N", "4i", 0.2387, 0, 0.7414], ["N", "8j", 0.2479, 0.1622, 0.2568]], "relaxed_in": "r²SCAN", "starting_structure": "a guess, made by putting other elements into another crystal's structure, with its cell estimated from like compounds, by learned potentials and a fit to DFT's volumes"}, "ground_state": {"method": "r²SCAN", "program": "dft", "energy_above_hull_meV_per_atom": 22, "magnetic_order": "ferromagnetic"}, "notes_on_the_results": {"notes": ["The plasma frequency is 1.32 eV at 7° from a, 1.28 at 7° from the normal to the ab plane and 1.26 along b, with a root mean square of 1.28.", "The resistivity times λ is 120 × 10⁻¹⁶ Ω m² at 9° from the normal to the bc plane, 128 along b and 129 at 9° from c, with a harmonic mean of 125.", "The mean plasma frequency is 1.27 eV for the majority spin and 0.16 eV for the minority spin, which add in squares. In these sums the two spins have 0.06 and 0.00 states per eV and atom. With one relaxation time, the current's spin polarisation is 97%, in favour of the majority spin.", "In this method it has few carriers, whose number rests on a slight overlap of the bands, so these figures are only rough.", "The remaining notes are on the crystal's structure and ground state.", "The ground state's bands, in r²SCAN, touch or overlap only slightly, and that functional can close a real gap."]}, "run_times": {"this_property": ["r²SCAN single point with band energies, 6 runs (12 atoms, 8×8×8 k-mesh, spin-polarised): from 41 s (bands at 125 k-points) to 3.1 min (bands at 424 k-points) on 16 vCPUs, summing to 12 min.", "BoltzTraP2, band interpolation and Boltzmann transport, 3 runs (12 atoms): from 4 s (8 bands, 125 irreducible k-points) to 6 s (9 bands, 848 irreducible k-points) on 4 vCPUs (Intel Xeon), summing to 16 s.", "Together these used 3.1 vCPU-hours."]}}